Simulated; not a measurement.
{"formula": "Fr2NbAt6", "space_group": "I4/mmm", "property": "effective masses", "method": {"name": "r²SCAN+rVV10 without spin–orbit coupling or phonons, as the bare bands' conductivity masses, averaged over each edge's carriers at 300 K", "program": "The DFT code and BoltzTraP2 26.3.1", "known_error": "We have no test on magnets, whose masses depend strongly on the functional."}, "notes": ["A carrier's mass is the harmonic mean over directions.", "The distance to the next band is the least at one k-point, among the states within 0.1 eV of the edge.", "The moments are held in their order, which a real crystal may have lost at 300 K. Another order, even of nearly the same energy, can halve or double a heavy mass.", "Values are capped at 50 mₑ. A heavier mass is only rough, and the interpolation's noise can make it far too light.", "The remaining notes are on the crystal's structure and ground state.", "Nearly all the compounds of At and Fr from which the hull is built are copies of like elements' compounds, so a missing competing phase is likelier than usual.", "Spin–orbit coupling, left out unless a result names it, is strong in At. In our r²SCAN tests it raised four astatides' formation energies by 0.2 eV per At atom, lowered KAtF₄'s by as much, and narrowed the astatides' gaps by up to 0.9 eV.", "The ground state's band edges weren't searched for again with spin–orbit coupling, so its gap with that may be too wide. The ground state's two gaps alone don't show whether spin–orbit coupling has inverted the bands.", "r²SCAN+rVV10 can choose the wrong magnetic order, or give one to a crystal that really has none."], "caution": "Some of these results are doubtful; see the notes after them.", "values": {"electron_mass_mₑ": 1.7, "electron_masses_by_direction_mₑ": {"in the ab plane": 2.2, "along c": 1.3}, "electron_density_of_states_mass_mₑ": 3.3, "effective_density_of_conduction_states_at_300_K_per_cm3": 1.5e+20, "distance_to_the_next_conduction_band_of_its_spin_eV": 0.0, "hole_mass_mₑ": 2.0, "hole_masses_by_direction_mₑ": {"in the ab plane": 1.3, "along c": "over 50"}, "hole_density_of_states_mass_mₑ": 2.7, "effective_density_of_valence_states_at_300_K_per_cm3": 1.1e+20, "distance_to_the_next_valence_band_of_its_spin_eV": 0.52}, "structure": {"cell": {"a": 8.545, "c": 11.36}, "sites": [["Fr", "4d", 0, 0.5, 0.25], ["Nb", "2a", 0, 0, 0], ["At", "4e", 0, 0, 0.2531], ["At", "8h", 0.2426, 0.2426, 0]], "relaxed_in": "r²SCAN+rVV10", "starting_structure": "a guess, made by putting other elements into another crystal's structure, with its cell estimated from like compounds, by learned potentials and a fit to DFT's volumes"}, "ground_state": {"method": "r²SCAN+rVV10", "program": "dft", "energy_above_hull_meV_per_atom": 0, "magnetic_order": "antiferromagnetic"}, "notes_on_the_results": {"notes": ["Spin–orbit coupling, which is left out, takes much of r²SCAN+rVV10's gap, so the real masses may be far from these, and even several times lighter.", "Two bands of one spin meet at the conduction bottom, to within 5 meV.", "Holes: 1.33 mₑ in the ab plane and 630 along c, with a harmonic mean of 1.99. Their density-of-states mass, with all bands and valleys, is 2.72 mₑ. At the edge's own wavevector, the next band of its spin lies 0.62 eV lower. Among the states within 0.1 eV of the edge, that vertical distance falls to about 0.52 eV.", "The gap of these bands, 0.23 eV, is well under HSE06's, 1.14, so their edges may be other states than the real ones, or have other shapes.", "The magnetic cell is twice as large as the crystal's primitive cell. That folds the bands, so the next band can be the same one, brought from another wavevector.", "The remaining notes are on the crystal's structure and ground state.", "The crystal's relaxation began in space group Fm-3m with 9 atoms in the primitive cell, and didn't keep that symmetry.", "Calculated moments can open a gap as narrow as this crystal's in one that is really a metal, as r²SCAN's do in TaSe₂, though a real gap may also be wider."]}, "run_times": {"this_property": ["r²SCAN+rVV10 single point with band energies, 6 runs (18 atoms, 54 k-points, spin-polarised): from 75 s (bands at 22 k-points) to 14 min (bands at 320 k-points) on 16 vCPUs, summing to 35 min.", "BoltzTraP2, band interpolation and Boltzmann transport (18 atoms, 6 bands, 290 irreducible k-points): 5 s on 4 vCPUs (AMD EPYC).", "Together these used 9.4 vCPU-hours."]}}